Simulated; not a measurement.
{"what": "One Xe atom of 25 eV hits bare TiN(100), along the normal, as an ion from a plasma would", "aimed_at": "a point 0.1 Å from the highest Ti atom", "series": "Other records change one of the energy, the projectile, the angle, the aim and the surface.", "method": "Born–Oppenheimer dynamics on r²SCAN forces from plane-wave PAW DFT in VASP, at a cutoff of 400 eV, with the PAW files Ti_sv_GW, N_GW_new and Xe_GW, the Γ point, Gaussian smearing of 0.2 eV and no dipole correction. Our script moved the atoms by velocity Verlet, with a varying time step. The slab was relaxed in r²SCAN, to forces of 0.03 eV/Å, and starts at rest, with no thermal or zero-point motion. The Xe arrives as a neutral atom with 25 eV far from the surface, and stands for an ion that has been neutralised on its way in. The atoms at the slab's back are on weak springs, with friction and a mass of at least 16 daltons, so that they take up the shock as a deep solid would. Atoms over 5.3 Å to the side of the first contact have a weaker friction, which takes up what would have spread sideways, unless the projectile has touched them or they're off their sites. Spin-polarised states are tried as atoms come loose, but only for H and for those with two or more unpaired electrons when free, and not always for fast ones, which can be taken out from 1 Å beyond a bond's length. If a trial's state is lower, and the atom or group that gains the moment is loose, that gets the difference back as motion, having been pulled back by too high a state. Otherwise the difference is lost. Whatever comes clear of the slab is taken out of the cell, and its energy is corrected for the rest of its way by calculating it and the slab apart. The run ends 60 fs after the last atom had 1 eV or was on its way out, or at a limit of time or steps. It goes on for up to 510 fs after the hardest collision while a halogen, or a projectile heavier than He, is driven in and most of the energy is potential, since it may then rebound. If a bond has changed, an atom other than H is over 2 Å from its place, or the slab has gained or lost an atom, it's then relaxed with its back held, which is a sudden quench.", "surface": "The slab was cut from the bulk crystal, with 4 atomic layers. The lowest 2 are held at the bulk's places. For this impact it was repeated sideways, to 2.5 times the area and thickened by 2.1 Å of its crystal. The cell is Ti₁₀₀N₁₀₀, over 178 Å², and 8.5 Å thick. Here only 40 atoms count as its back, and the rest are free.", "known_errors": "This is one trajectory, and no yield or mean. The first collision changes smoothly with the aim and the energy, but what leaves and what damage stays can change wholly with a shift of a few tenths of an Å, as a real surface's vibrations would bring. The surface is undamaged, where one under a plasma is soon disordered. The electrons stay in their ground state, so an ion's neutralisation energy and any heating of the electrons are left out. The usual cells' sizes and frictions were tested with the learned potential NEP89 and a ZBL repulsion, on 780 impacts of Ar at 25 to 75 eV on 13 surfaces, against cells of about 800 to 1,500 atoms, which for the amorphous ones were wider but no deeper. The projectile's fate was the same in 97%, and the energy that it kept differed by a mean 0.4% of the impact's. Where either cell lost an atom off its top, both lost as many in about 70%. The counts of broken bonds differed by 28% of their mean. This sort of impact hasn't been checked against measurements.", "depths": "Depths count down from the host's top, which is the highest atom of its own elements in the slab at rest, outside any loose molecule, and are negative above that. Bonds are judged by distance.", "first_atoms_near_the_line_of_flight_in_r²SCAN": [{"atom": "Ti", "depth_Å": 0.18, "off_the_line_by_Å": 0.1, "bonded_to": "5 N", "its_shortest_bond_Å": 1.99, "Bader_charge_e": 1.83}, {"atom": "N", "depth_Å": 2.16, "off_the_line_by_Å": 0.1, "bonded_to": "6 Ti", "its_shortest_bond_Å": 1.99, "Bader_charge_e": -1.83}, {"atom": "Ti", "depth_Å": 4.26, "off_the_line_by_Å": 0.1, "bonded_to": "6 N", "its_shortest_bond_Å": 2.1, "Bader_charge_e": 1.81}, {"atom": "N", "depth_Å": 6.42, "off_the_line_by_Å": 0.1, "bonded_to": "6 Ti", "its_shortest_bond_Å": 2.03, "Bader_charge_e": -1.8}], "outcome_in_r²SCAN": "The Xe is reflected, and keeps 7.29 eV (29.2% of its energy). Nothing else leaves within 304 fs. No bond is left broken or new.", "the_trajectory_in_r²SCAN": {"fs": 304, "steps": 123, "the_projectile's_greatest_depth_Å": -0.99, "its_closest_approaches_Å": {"N": 2.55, "Ti": 1.93}, "what_came_clear": [{"what": "Xe", "through": "the top", "clear_after_fs": 246, "kinetic_energy_far_away_eV": 7.29, "degrees_from_the_normal": 8, "turned_by_degrees": 172, "cost_of_the_rest_of_its_way_when_taken_out_eV": 0.02}], "greatest_kinetic_energy_of_one_of_the_slab's_atoms_eV": {"Ti": {"in_the_trajectory": 7.82, "from_a_head-on_collision_of_two_free_atoms": 19.58}, "N": {"in_the_trajectory": 2.13, "from_a_head-on_collision_of_two_free_atoms": 8.71}}, "where_the_energy_is_at_the_end_eV": {"the_motion_of_all_that_left": 7.29, "the_motion_of_all_that_stayed": 4.46, "potential_energy": 5.42, "taken_up_by_friction": 8.0, "lost_by_the_total's_error": -0.17}, "some_steps": {"columns": ["fs", "the projectile's depth, Å", "its kinetic energy, eV", "its nearest atom, Å", "the slab's kinetic energy, eV", "the potential energy, eV"], "rows": [[1.3, -4.47, 25.03, "Ti 4.65", 0.0, -0.04], [11.6, -3.85, 25.05, "Ti 4.03", 0.0, -0.07], [22.3, -3.2, 25.03, "Ti 3.37", 0.0, -0.07], [33.0, -2.55, 24.54, "Ti 2.72", 0.01, 0.4], [44.1, -1.9, 19.87, "Ti 2.11", 0.38, 4.67], [51.8, -1.54, 10.88, "Ti 1.93", 4.11, 10.0], [61.8, -1.24, 3.04, "Ti 2.16", 9.23, 12.61], [102.6, -1.05, 0.75, "Ti 2.32", 5.87, 17.79], [157.2, -2.3, 6.31, "Ti 2.75", 8.55, 7.23], [177.0, -2.92, 7.26, "Ti 2.83", 8.15, 5.93], [196.6, -3.56, 7.42, "Ti 3.19", 6.25, 6.88], [234.9, -4.81, 7.32, "Ti 4.47", 5.26, 6.84], [277.0, null, null, null, 5.43, 5.32]]}}, "the_hardest_collision": {"about": "The step with the greatest force on the projectile, before anything had left. Its potential energy counts from the slab at rest and the projectile far away, and is a single point in each method on r²SCAN's structures. ", "fs": 51.8, "depth_Å": -1.54, "nearest_atom": "Ti", "distance_Å": 1.93, "r²SCAN_force_eV_per_Å": 31.1, "the_projectile's_kinetic_energy_eV": 10.88, "potential_energy_eV": {"r²SCAN": 9.99, "r²SCAN+rVV10": 9.67, "PBEsol": 9.07, "RPBE": 10.54}, "the_methods'_spread": "1.47 eV, which is 6% of the impact's energy"}, "starting_structure": {"about": "36 atoms at and beneath the first contact, relaxed in r²SCAN. All places are in Cartesian Å, with x and y from the aim, and z from the host's top. The line of flight crosses x = y = 0 at z = -0.18.", "cell": [[12.673, 4.224, 0.0], [-4.224, 12.673, 0.0], [0.0, 0.0, 22.5]], "atoms": ["N 2.02 -0.03 0.00", "N -0.09 2.08 0.00", "N -0.09 -2.15 0.00", "N -2.21 -0.03 0.00", "N 4.13 2.08 0.00", "N 2.02 4.19 0.00", "N 4.13 -2.15 0.00", "N 2.02 -4.26 0.00", "N -2.21 4.19 0.00", "N -4.32 2.08 0.00", "N -2.21 -4.26 0.00", "Ti -0.09 -0.03 -0.18", "Ti 2.02 2.08 -0.18", "Ti 2.02 -2.15 -0.18", "Ti -2.21 2.08 -0.18", "Ti -2.21 -2.15 -0.18", "Ti 4.13 -0.03 -0.18", "Ti -0.09 4.19 -0.18", "Ti -0.09 -4.26 -0.18", "Ti -4.32 -0.03 -0.18", "N -0.09 -0.03 -2.16", "N 2.02 2.08 -2.16", "N 2.02 -2.15 -2.16", "N -2.21 2.08 -2.16", "N -2.21 -2.15 -2.16", "N 4.13 -0.03 -2.16", "N -0.09 4.19 -2.16", "N -0.09 -4.26 -2.16", "Ti 2.02 -0.03 -2.18", "Ti -0.09 2.08 -2.18", "Ti -0.09 -2.15 -2.18", "Ti -2.21 -0.03 -2.18", "Ti -0.09 -0.03 -4.26", "N 2.02 -0.03 -4.28", "N -0.09 2.08 -4.28", "N -0.09 -2.15 -4.28"]}, "run_times": ["r²SCAN relaxation in VASP, 2 runs (200 atoms): 3,911 to 8,617 s each on 32 vCPUs (AMD EPYC).", "single points of a free atom or molecule in VASP, in several spin states (r²SCAN) (1 atoms): 139 s on 16 vCPUs (AMD EPYC).", "a leg of a r²SCAN trajectory in VASP, 5 runs (201 atoms): 4,148 to 12,444 s each on 32 vCPUs (AMD EPYC).", "single points in VASP (r²SCAN, r²SCAN+rVV10, PBEsol, RPBE), 2 runs (200 to 201 atoms): 1,621 to 2,329 s each on 32 vCPUs (AMD EPYC).", "single points of a free atom or molecule in VASP, in several spin states (r²SCAN, r²SCAN+rVV10, PBEsol, RPBE) (1 atoms): 111 s on 16 vCPUs (AMD EPYC).", "r²SCAN single point in VASP, with Bader's charges by critic2 (200 atoms): 1,158 s on 32 vCPUs (AMD EPYC)."]}